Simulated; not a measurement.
{"material": "Fm-3m TbTe(100) on P4₂/nmc ZrO₂(101)", "family": "metals on semiconductors and insulators", "design": {"substrate": "ZrO2 P4_2/nmc", "film": "TbTe", "fit": 1}, "method": "One abrupt interface between two stoichiometric slabs in vacuum, at 0 K, with the film strained to the substrate. Indices are on the axes of each space group's standard setting. Each crystal was relaxed beforehand in r²SCAN+rVV10 in VASP. The learned potential PET-MAD ranked its faces and endings, and with D3 chose the arrangement, and but for magnetic metals and some other magnets set the film's thinning and inner displacements and each slab's far face, which DFT holds as they are. r²SCAN+rVV10 in our DFT code (PAW, 480 eV, dipole correction) relaxed up to 6 Å on each side of the interface, and the same atoms of each slab alone, for up to three pairs of endings. The values are those of the pair with the highest work of separation less the cost of its two cuts, which is the potential's less what the bare slabs gain in DFT. Band edges are those of the unstrained bulk crystals in HSE06, plus any spin–orbit shift from r²SCAN in VASP, lined up by the atoms' potentials in each slab's middle, and followed to the interface along any field there.", "check_against_measurements": {"summary": "The barriers were compared with published measurements on 249 pairs, whatever face was measured and with a pair's two barriers related by its measured gap, and were 0.45 eV off for electrons and 0.53 for holes (root mean square), with the largest misses on wide gaps. Their differences between two substrates under one metal beat predicting none, though for electrons only narrowly without the gaps of over 5 eV, but those between two metals on one substrate didn't: they were 0.44 eV off against 0.38, though 70% of those measured at 0.2 eV or more had the right sign. The works were compared with those of 62 pairs, mostly from liquid drops on ceramics or glass and then raised by 28% (the median by which the solid metals' calculated surface energies exceed their liquids' measured surface tensions), and were 0.76 J/m² too high on average, most of all on nitrides, SiC and diamond, and their differences were worse than predicting none (1.04 against 0.54 J/m²). The dipole is unchecked. Where two metals' barriers were calculated to differ by 0.65 eV or more, the measured difference was typically a third of that, so a ranking of metals is the calculation's, and may not hold in real contacts. The 25 electron barriers that were calculated at 0.6 eV or less, with 1.5 eV or more for holes, were 0.5 eV too low on average. About a fifth of the library was added after this comparison: most of its magnets, ordered alloys and semimetals, every crystal of over 24 atoms, and those with Pr, Nd or a noble gas. Eleven electron barriers with those metals, seven of them Cr's, were then 0.77 eV off, or 0.43 without Cr on BN, which was 2.2 eV too low. Three more were stopped unfinished.", "properties": {"electron barrier": {"bar": "missed, with an error in a change of substrate of 0.63 eV, against a bar of 0.40 and 1.31 for predicting no change", "least_change_taken_as_resolved": "0.65 eV"}, "hole barrier": {"bar": "missed, with an error in a change of substrate of 0.80 eV, against a bar of 0.40 and 1.71 for predicting no change", "least_change_taken_as_resolved": "0.8 eV"}}, "failed": {"a barrier's change between two metals on one substrate": "an error of 0.44 eV, against a bar of 0.40 and 0.38 for predicting no change", "work of separation": "an error in a change of 1.04 J/m², against a bar of 0.45 and 0.54 for predicting no change"}}, "known_limit": "Against measurements of liquid metals on crystals with a gap, this method's works of separation did worse than predicting no change. They are those of ideal, clean faces, and can be many times the measured ones, above all on diamond, SiC and nitrides. Where our DFT code holds a lanthanide's 4f shell in the core, it uses pslibrary's PAW files with an added f projector. That projector was set by agreement with VASP, so a repeat in VASP isn't wholly independent.", "warnings": ["The 4f electrons of Tb are held in the core, as for a trivalent atom, by pslibrary's PAW files with an added f projector that was set by agreement with VASP.", "Nothing tests how far the two crystals would react in time, or whether this interface could be grown. Other faces, endings or oxygen contents can give very different values."], "substrate": {"formula": "ZrO2", "space_group": "P4_2/nmc", "lattice_lengths_A": [3.596, 3.596, 5.201], "face": "(101)", "cells_in_the_ending": 1, "outer_planes_before_relaxing": "O₂, Zr₂ at 0.9 Å, O₂ at 1.6 Å, O₂ at 3.1 Å", "on_the_relaxed_bare_face": "each element's outermost atom lies at a depth of 0.0 Å for O and 0.8 Å for Zr", "hse06_gap_eV": 5.69, "r2scan_rvv10_gap_without_spin_orbit_coupling_eV": 4.58, "spin_orbit_coupling_included": true, "bare_ionisation_energy_eV": 8.26, "bare_electron_affinity_eV": 2.57}, "film": {"formula": "TbTe", "space_group": "Fm-3m", "lattice_lengths_A": [6.145, 6.145, 6.145], "face": "(100)", "cells_in_the_ending": 1, "outer_planes_before_relaxing": "TbTe, TbTe at 3.1 Å", "on_the_relaxed_bare_face": "each element's outermost atom lies at a depth of 0.0 Å for Te and 0.7 Å for Tb", "note": "The lattice lengths are the unstrained crystal's, and the bare levels the strained film's.", "bare_work_function_eV": 3.31}, "fit": "6 cells of TbTe(100) on 5 of ZrO₂(101), with [03-1] along [12-1], in 113.7 Å² and 258 atoms; the film is strained by +1.9% and −1.5% in the plane and +0.2% along its normal", "values": {"electron_barrier_eV": 0.81, "hole_barrier_eV": 4.88, "work_of_separation_J_per_m2": 0.9, "shortest_distance_across_A": 2.18, "interface_dipole_eV": -0.07}, "standard_errors": {}, "definitions": {"electron_barrier_eV": "The substrate's conduction edge less the Fermi level.", "hole_barrier_eV": "The Fermi level less the substrate's valence edge.", "work_of_separation_J_per_m2": "The energy to part the interface into two relaxed slabs, with the film still strained.", "shortest_distance_across_A": "The shortest distance between an atom of the substrate and one of the film.", "interface_dipole_eV": "How far joining raises the film's levels against the substrate's, from where a common vacuum level puts them."}, "search": ["the learned potential PET-MAD, with D3's dispersion, relaxed 32 placings, and has a work of separation of 1.02 J/m² for this one", "ZrO₂ ends, before relaxing and in one cell of its face, in O₂, Zr₂ at 0.9 Å, O₂ at 1.6 Å, O₂ at 3.1 Å", "TbTe ends, before relaxing and in one cell of its face, in TbTe, TbTe at 3.1 Å", "the potential has no spin, and was given Y in place of Tb"], "other_endings": [], "bonding": "shortest distance across 2.18 Å (Tb–O, the film's atom first); contacts within 1.17 times their covalent radii and 0.7 Å of both atoms' shortest: Tb–O 5.3 per nm² at 2.18–2.32 Å, Te–Zr 2.6 per nm² at 3.40–3.66 Å, Tb–Zr 2.6 per nm² at 3.78–4.02 Å", "structure": {"cell_A": [[-7.192, 6.323, 0.0], [-10.788, -6.323, 0.0], [0.0, 0.0, 44.8]], "symbols": "O O Zr Zr O O O O Zr Zr O O O O Zr Zr O O O O Zr Zr O O O O Zr Zr O O O O Zr Zr O O O O Zr Zr O O O O Zr Zr O O O O Zr Zr O O O O Zr Zr O O O O Zr Zr O O O O Zr Zr O O O O Zr Zr O O O O Zr Zr O O O O Zr Zr O O O O Zr Zr O O O O Zr Zr O O O O Zr Zr O O O O Zr Zr O O O O Zr Zr O O O O Zr Zr O O O O Zr Zr O O O O Zr Zr O O O O Zr Zr O O O O Zr Zr O O O O Zr Zr O O O O Zr Zr O O O O Zr Zr O O O O Zr Zr O O O O Zr Zr O O O O Zr Zr O O O O Zr Zr O O O O Zr Zr O O O O Zr Zr O O O O Zr Zr O O Tb Te Tb Te Tb Te Tb Te Tb Te Tb Te Tb Te Tb Te Tb Te Tb Te Tb Te Tb Te Tb Te Tb Te Tb Te Tb Te Tb Te Tb Te Tb Te Tb Te Tb Te Tb Te Tb Te Tb Te", "substrate_atoms": 210, "positions_from_the_learned_potential_A": [[-5.41, -0.57, 6.59], [-7.19, -4.06, 6.8], [-7.17, -1.75, 7.53], [-12.59, 1.31, 7.42], [-5.39, -2.62, 8.11], [-14.39, 0.11, 8.37], [-12.59, 1.54, 9.5], [-7.19, -2.03, 9.77], [-14.38, 0.29, 10.42], [-5.39, -2.91, 10.36], [-5.39, -0.58, 10.99], [-7.19, -4.15, 11.27], [-5.39, -2.71, 12.45], [-14.38, 0.02, 12.75], [-7.19, -4.0, 13.34], [-5.39, -0.83, 13.34], [-12.59, 1.47, 13.93], [-7.19, -2.12, 14.23], [-5.39, -0.67, 15.41], [-14.38, 2.07, 15.71], [-7.19, -1.95, 16.3], [-12.59, 1.21, 16.3], [-5.39, -2.81, 16.89], [-7.19, -0.07, 17.18], [-12.59, 1.38, 18.37], [-7.19, -2.21, 18.66], [-14.38, 0.09, 19.26], [-5.39, -3.07, 19.26], [-5.39, -0.76, 19.85], [-14.38, 1.97, 20.14], [-5.4, -2.89, 21.42], [-7.25, -0.15, 21.74], [-7.2, -4.13, 22.17], [-5.44, -0.97, 22.27], [-12.63, 1.45, 23.03], [-7.2, -2.23, 23.33], [-5.03, -0.89, 24.39], [-14.39, 2.01, 25.08], [-7.04, -2.09, 25.39], [-12.64, 0.85, 25.09], [-5.24, -2.73, 26.29], [-7.19, -0.04, 25.65], [-1.82, -0.57, 6.59], [-10.79, 2.26, 6.8], [-3.58, -1.75, 7.53], [-8.99, 1.31, 7.42], [-8.98, 3.7, 8.11], [-10.8, 0.11, 8.37], [-8.99, 1.54, 9.5], [-3.59, -2.03, 9.77], [-10.79, 0.29, 10.42], [-8.99, 3.41, 10.36], [-1.8, -0.58, 10.99], [-10.79, 2.17, 11.27], [-8.99, 3.61, 12.45], [-10.79, 0.02, 12.75], [-10.79, 2.33, 13.34], [-1.8, -0.83, 13.34], [-8.99, 1.47, 13.93], [-10.79, 4.21, 14.23], [-1.8, -0.67, 15.41], [-10.79, 2.07, 15.71], [-3.6, -1.95, 16.3], [-8.99, 1.21, 16.3], [-8.99, 3.52, 16.89], [-3.6, -0.07, 17.18], [-8.99, 1.38, 18.37], [-10.79, 4.11, 18.66], [-10.79, 0.09, 19.26], [-8.99, 3.26, 19.26], [-1.8, -0.76, 19.85], [-10.79, 1.97, 20.14], [-8.97, 3.42, 21.35], [-3.57, -0.16, 21.75], [-10.83, 2.13, 22.15], [-1.76, -1.03, 22.25], [-9.02, 1.36, 22.91], [-10.58, 3.9, 23.2], [-1.84, -0.8, 24.61], [-10.83, 1.88, 24.95], [-10.67, 4.02, 25.2], [-8.81, 1.16, 25.01], [-8.82, 3.19, 25.8], [-3.63, 0.72, 26.4], [-16.2, -0.57, 6.59], [-7.19, 2.26, 6.8], [-7.17, 4.58, 7.53], [-5.4, 1.31, 7.42], [-5.39, 3.7, 8.11], [-7.2, 0.11, 8.37], [-5.4, 1.54, 9.5], [-7.19, 4.3, 9.77], [-7.19, 0.29, 10.42], [-5.39, 3.41, 10.36], [-16.18, -0.58, 10.99], [-7.19, 2.17, 11.27], [-5.39, 3.61, 12.45], [-7.19, 0.02, 12.75], [-7.19, 2.33, 13.34], [-16.18, -0.83, 13.34], [-5.39, 1.47, 13.93], [-7.19, 4.21, 14.23], [-16.18, -0.67, 15.41], [-7.19, 2.07, 15.71], [-7.19, 4.37, 16.3], [-5.39, 1.21, 16.3], [-5.39, 3.52, 16.89], [-7.19, 6.25, 17.18], [-5.39, 1.38, 18.37], [-7.19, 4.11, 18.66], [-7.19, 0.09, 19.26], [-5.39, 3.26, 19.26], [-16.18, -0.76, 19.85], [-7.19, 1.97, 20.14], [-5.47, 3.38, 21.37], [-7.16, 6.25, 21.65], [-7.2, 2.21, 22.16], [-16.17, -1.04, 22.1], [-5.4, 1.21, 22.82], [-7.26, 4.17, 23.09], [-16.15, -0.87, 24.21], [-7.11, 2.08, 24.39], [-7.12, 4.23, 25.15], [-5.36, 1.1, 25.03], [-5.37, 3.24, 25.66], [-17.44, -0.42, 26.38], [-12.61, -0.57, 6.59], [-3.59, 2.26, 6.8], [-14.36, -1.75, 7.53], [-1.8, 1.31, 7.42], [-12.58, -2.62, 8.11], [-3.6, 0.11, 8.37], [-1.8, 1.54, 9.5], [-14.38, -2.03, 9.77], [-3.59, 0.29, 10.42], [-12.58, -2.91, 10.36], [-12.58, -0.58, 10.99], [-3.6, 2.17, 11.27], [-12.59, -2.71, 12.45], [-3.6, 0.02, 12.75], [-3.6, 2.33, 13.34], [-12.59, -0.83, 13.34], [-1.8, 1.47, 13.93], [-14.38, -2.12, 14.23], [-12.59, -0.67, 15.41], [-3.6, 2.07, 15.71], [-14.38, -1.95, 16.3], [-1.8, 1.21, 16.3], [-12.59, -2.81, 16.89], [-14.38, -0.07, 17.18], [-1.8, 1.38, 18.37], [-14.38, -2.21, 18.66], [-3.6, 0.09, 19.26], [-12.59, -3.07, 19.26], [-12.59, -0.76, 19.85], [-3.6, 1.97, 20.14], [-12.56, -2.99, 21.36], [-14.39, -0.02, 21.68], [-3.54, 2.09, 22.16], [-12.63, -1.09, 22.08], [-1.68, 1.28, 22.98], [-14.42, -2.25, 22.89], [-12.64, -0.91, 24.11], [-3.59, 2.0, 24.31], [-14.44, -2.16, 24.94], [-1.94, 1.24, 25.18], [-12.75, -2.96, 25.77], [-14.28, -0.41, 26.09], [-9.01, -0.57, 6.59], [-10.79, -4.06, 6.8], [-10.77, -1.75, 7.53], [-8.99, -5.01, 7.42], [-8.98, -2.62, 8.11], [-10.8, -6.21, 8.37], [-8.99, -4.79, 9.5], [-10.78, -2.03, 9.77], [-10.79, -6.03, 10.42], [-8.99, -2.91, 10.36], [-8.99, -0.58, 10.99], [-10.79, -4.15, 11.27], [-8.99, -2.71, 12.45], [-10.79, -6.3, 12.75], [-10.79, -4.0, 13.34], [-8.99, -0.83, 13.34], [-8.99, -4.85, 13.93], [-10.79, -2.12, 14.23], [-8.99, -0.67, 15.41], [-10.79, -4.26, 15.71], [-10.79, -1.95, 16.3], [-8.99, -5.11, 16.3], [-8.99, -2.81, 16.89], [-10.79, -0.07, 17.18], [-8.99, -4.95, 18.37], [-10.79, -2.21, 18.66], [-10.79, -6.23, 19.26], [-8.99, -3.07, 19.26], [-8.99, -0.76, 19.85], [-10.79, -4.35, 20.14], [-8.92, -2.91, 21.41], [-10.83, -0.1, 21.72], [-10.72, -4.22, 22.15], [-9.06, -1.03, 22.3], [-8.95, -4.91, 23.08], [-10.78, -2.42, 23.14], [-9.45, -0.7, 24.34], [-10.69, -4.36, 25.11], [-10.79, -2.14, 25.21], [-16.13, 0.88, 25.23], [-8.92, -2.38, 26.31], [-11.57, -0.55, 26.33], [-10.35, 0.58, 37.58], [-7.65, 2.16, 38.21], [-7.65, 2.16, 35.1], [-10.35, 0.58, 34.65], [-10.43, 0.6, 31.56], [-7.75, 2.11, 32.06], [-7.5, 2.34, 29.18], [-10.14, 0.84, 28.52], [-14.54, 1.63, 37.58], [-11.84, 3.21, 38.21], [-11.85, 3.21, 35.1], [-14.54, 1.63, 34.65], [-14.42, 1.76, 31.62], [-11.77, 3.3, 31.78], [-12.16, 3.27, 28.66], [-14.73, 1.52, 28.57], [-11.54, -3.64, 37.58], [-8.85, -2.06, 38.21], [-8.85, -2.06, 35.1], [-11.55, -3.64, 34.65], [-11.47, -3.58, 31.64], [-8.83, -1.99, 31.74], [-8.97, -2.09, 28.59], [-11.62, -3.78, 28.58], [-4.95, 3.74, 37.58], [-13.04, -1.01, 38.21], [-13.04, -1.0, 35.1], [-4.95, 3.74, 34.65], [-5.11, 3.66, 31.67], [-13.08, -1.0, 31.55], [-12.94, -0.99, 27.96], [-4.8, 3.74, 28.67], [-9.15, 4.79, 37.58], [-17.24, 0.05, 38.21], [-17.24, 0.05, 35.1], [-9.15, 4.8, 34.65], [-9.0, 4.82, 31.55], [-17.14, 0.13, 31.79], [-17.47, -0.23, 28.63], [-9.38, 4.66, 28.5], [-6.15, -0.48, 37.58], [-3.45, 1.1, 38.21], [-3.46, 1.11, 35.1], [-6.15, -0.47, 34.65], [-6.1, -0.39, 31.6], [-3.38, 1.12, 31.79], [-3.66, 0.94, 28.63], [-6.37, -0.4, 28.6]], "relaxed_positions_A": [[-5.41, -0.57, 6.59], [-7.19, -4.06, 6.8], [-7.17, -1.75, 7.53], [-12.59, 1.31, 7.42], [-5.39, -2.62, 8.11], [-14.39, 0.11, 8.37], [-12.59, 1.54, 9.5], [-7.19, -2.03, 9.77], [-14.38, 0.29, 10.42], [-5.39, -2.91, 10.36], [-5.39, -0.58, 10.99], [-7.19, -4.15, 11.27], [-5.39, -2.71, 12.45], [-14.38, 0.02, 12.75], [-7.19, -4.0, 13.34], [-5.39, -0.83, 13.34], [-12.59, 1.47, 13.93], [-7.19, -2.12, 14.23], [-5.39, -0.67, 15.41], [-14.38, 2.07, 15.71], [-7.19, -1.95, 16.3], [-12.59, 1.21, 16.3], [-5.39, -2.81, 16.89], [-7.19, -0.07, 17.18], [-12.59, 1.38, 18.37], [-7.19, -2.21, 18.66], [-14.38, 0.09, 19.26], [-5.39, -3.07, 19.26], [-5.39, -0.76, 19.85], [-14.38, 1.97, 20.14], [-5.44, -2.88, 21.35], [-7.26, -0.29, 21.68], [-7.18, -4.11, 22.2], [-5.4, -0.96, 22.34], [-12.64, 1.42, 22.96], [-7.21, -2.3, 23.33], [-5.14, -0.87, 24.49], [-14.41, 1.92, 25.03], [-6.98, -2.19, 25.4], [-12.58, 0.87, 25.17], [-5.19, -3.01, 26.17], [-7.3, -0.23, 25.75], [-1.82, -0.57, 6.59], [-10.79, 2.26, 6.8], [-3.58, -1.75, 7.53], [-8.99, 1.31, 7.42], [-8.98, 3.7, 8.11], [-10.8, 0.11, 8.37], [-8.99, 1.54, 9.5], [-3.59, -2.03, 9.77], [-10.79, 0.29, 10.42], [-8.99, 3.41, 10.36], [-1.8, -0.58, 10.99], [-10.79, 2.17, 11.27], [-8.99, 3.61, 12.45], [-10.79, 0.02, 12.75], [-10.79, 2.33, 13.34], [-1.8, -0.83, 13.34], [-8.99, 1.47, 13.93], [-10.79, 4.21, 14.23], [-1.8, -0.67, 15.41], [-10.79, 2.07, 15.71], [-3.6, -1.95, 16.3], [-8.99, 1.21, 16.3], [-8.99, 3.52, 16.89], [-3.6, -0.07, 17.18], [-8.99, 1.38, 18.37], [-10.79, 4.11, 18.66], [-10.79, 0.09, 19.26], [-8.99, 3.26, 19.26], [-1.8, -0.76, 19.85], [-10.79, 1.97, 20.14], [-8.95, 3.44, 21.34], [-3.51, -0.23, 21.7], [-10.81, 2.08, 22.21], [-1.74, -1.05, 22.35], [-8.98, 1.32, 22.86], [-10.74, 3.93, 23.11], [-1.95, -0.78, 24.5], [-10.78, 1.81, 24.75], [-10.7, 4.0, 25.11], [-8.69, 1.14, 25.1], [-8.89, 3.21, 25.51], [-3.47, 0.69, 26.5], [-16.2, -0.57, 6.59], [-7.19, 2.26, 6.8], [-7.17, 4.58, 7.53], [-5.4, 1.31, 7.42], [-5.39, 3.7, 8.11], [-7.2, 0.11, 8.37], [-5.4, 1.54, 9.5], [-7.19, 4.3, 9.77], [-7.19, 0.29, 10.42], [-5.39, 3.41, 10.36], [-16.18, -0.58, 10.99], [-7.19, 2.17, 11.27], [-5.39, 3.61, 12.45], [-7.19, 0.02, 12.75], [-7.19, 2.33, 13.34], [-16.18, -0.83, 13.34], [-5.39, 1.47, 13.93], [-7.19, 4.21, 14.23], [-16.18, -0.67, 15.41], [-7.19, 2.07, 15.71], [-7.19, 4.37, 16.3], [-5.39, 1.21, 16.3], [-5.39, 3.52, 16.89], [-7.19, 6.25, 17.18], [-5.39, 1.38, 18.37], [-7.19, 4.11, 18.66], [-7.19, 0.09, 19.26], [-5.39, 3.26, 19.26], [-16.18, -0.76, 19.85], [-7.19, 1.97, 20.14], [-5.51, 3.47, 21.31], [-7.17, 6.2, 21.64], [-7.17, 2.21, 22.21], [-16.16, -1.02, 22.16], [-5.4, 1.15, 22.36], [-7.24, 4.1, 23.18], [-16.1, -0.89, 24.24], [-6.92, 1.85, 24.33], [-7.03, 4.09, 25.32], [-5.47, 1.06, 25.65], [-5.24, 3.25, 25.72], [-17.43, -0.45, 26.4], [-12.61, -0.57, 6.59], [-3.59, 2.26, 6.8], [-14.36, -1.75, 7.53], [-1.8, 1.31, 7.42], [-12.58, -2.62, 8.11], [-3.6, 0.11, 8.37], [-1.8, 1.54, 9.5], [-14.38, -2.03, 9.77], [-3.59, 0.29, 10.42], [-12.58, -2.91, 10.36], [-12.58, -0.58, 10.99], [-3.6, 2.17, 11.27], [-12.59, -2.71, 12.45], [-3.6, 0.02, 12.75], [-3.6, 2.33, 13.34], [-12.59, -0.83, 13.34], [-1.8, 1.47, 13.93], [-14.38, -2.12, 14.23], [-12.59, -0.67, 15.41], [-3.6, 2.07, 15.71], [-14.38, -1.95, 16.3], [-1.8, 1.21, 16.3], [-12.59, -2.81, 16.89], [-14.38, -0.07, 17.18], [-1.8, 1.38, 18.37], [-14.38, -2.21, 18.66], [-3.6, 0.09, 19.26], [-12.59, -3.07, 19.26], [-12.59, -0.76, 19.85], [-3.6, 1.97, 20.14], [-12.53, -2.96, 21.3], [-14.38, -0.08, 21.61], [-3.59, 2.03, 22.2], [-12.62, -1.1, 22.12], [-1.71, 1.3, 22.93], [-14.4, -2.31, 22.89], [-12.67, -0.88, 24.1], [-3.76, 1.85, 24.31], [-14.39, -2.17, 24.94], [-2.02, 1.21, 25.12], [-12.72, -3.04, 25.68], [-14.23, -0.49, 26.15], [-9.01, -0.57, 6.59], [-10.79, -4.06, 6.8], [-10.77, -1.75, 7.53], [-8.99, -5.01, 7.42], [-8.98, -2.62, 8.11], [-10.8, -6.21, 8.37], [-8.99, -4.79, 9.5], [-10.78, -2.03, 9.77], [-10.79, -6.03, 10.42], [-8.99, -2.91, 10.36], [-8.99, -0.58, 10.99], [-10.79, -4.15, 11.27], [-8.99, -2.71, 12.45], [-10.79, -6.3, 12.75], [-10.79, -4.0, 13.34], [-8.99, -0.83, 13.34], [-8.99, -4.85, 13.93], [-10.79, -2.12, 14.23], [-8.99, -0.67, 15.41], [-10.79, -4.26, 15.71], [-10.79, -1.95, 16.3], [-8.99, -5.11, 16.3], [-8.99, -2.81, 16.89], [-10.79, -0.07, 17.18], [-8.99, -4.95, 18.37], [-10.79, -2.21, 18.66], [-10.79, -6.23, 19.26], [-8.99, -3.07, 19.26], [-8.99, -0.76, 19.85], [-10.79, -4.35, 20.14], [-8.96, -2.91, 21.36], [-10.82, -0.14, 21.66], [-10.72, -4.22, 22.18], [-9.04, -1.02, 22.33], [-8.94, -4.98, 22.98], [-10.81, -2.42, 23.12], [-9.45, -0.72, 24.32], [-10.69, -4.45, 24.95], [-10.76, -2.17, 25.18], [-16.16, 0.85, 25.24], [-8.95, -2.53, 26.23], [-11.51, -0.63, 26.28], [-10.29, 0.45, 37.58], [-7.6, 2.03, 38.21], [-7.6, 2.03, 35.1], [-10.3, 0.45, 34.65], [-10.28, 0.5, 31.6], [-7.59, 2.03, 31.86], [-7.34, 2.13, 28.76], [-10.1, 0.66, 28.55], [-14.49, 1.5, 37.58], [-11.79, 3.08, 38.21], [-11.8, 3.08, 35.1], [-14.49, 1.51, 34.65], [-14.5, 1.52, 31.6], [-11.79, 3.11, 31.74], [-12.13, 2.99, 28.45], [-14.75, 1.43, 28.57], [-11.49, -3.77, 37.58], [-8.8, -2.19, 38.21], [-8.8, -2.18, 35.1], [-11.49, -3.76, 34.65], [-11.51, -3.77, 31.63], [-8.81, -2.16, 31.73], [-8.81, -2.17, 28.44], [-11.55, -3.79, 28.57], [-4.9, 3.61, 37.58], [-12.99, -1.13, 38.21], [-12.99, -1.13, 35.1], [-4.9, 3.61, 34.65], [-4.94, 3.6, 31.65], [-12.98, -1.1, 31.64], [-12.92, -0.93, 27.94], [-4.7, 3.67, 28.69], [-9.1, 4.66, 37.58], [-17.19, -0.08, 38.21], [-17.19, -0.08, 35.1], [-9.1, 4.67, 34.65], [-9.03, 4.66, 31.52], [-17.18, -0.06, 31.82], [-17.39, -0.3, 28.6], [-9.28, 4.5, 28.46], [-6.1, -0.61, 37.58], [-3.4, 0.97, 38.21], [-3.41, 0.98, 35.1], [-6.1, -0.6, 34.65], [-6.08, -0.57, 31.52], [-3.39, 0.96, 31.86], [-3.49, 0.88, 28.67], [-6.15, -0.61, 28.53]], "largest_force_eV_per_A": 0.078}, "run_times": ["structure search with the learned potential PET-MAD and D3 (258 atoms): 693 s on 16 vCPUs (AMD EPYC).", "r²SCAN+rVV10 potentials and edges of a bulk crystal in our DFT code (6 atoms): 4 s on 16 vCPUs (AMD EPYC).", "HSE06 band edges of a bulk crystal in our DFT code (6 atoms): 6 s on 16 vCPUs (AMD EPYC).", "r²SCAN+rVV10 relaxation of a slab in our DFT code, 3 runs (48 to 258 atoms): 39 to 2,584 s each on 16 vCPUs (AMD EPYC).", "r²SCAN+rVV10 single point of a slab in our DFT code, 2 runs (210 to 258 atoms): 178 to 510 s each on 60 vCPUs (Intel Xeon).", "r²SCAN+rVV10 single point of a slab in our DFT code (48 atoms): 37 s on 16 vCPUs (AMD EPYC)."]}